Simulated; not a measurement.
{"formula": "NbWMo4", "space_group": "Cmmm", "property": "orbital make-up of the electronic states", "method": {"name": "r²SCAN, with Löwdin's projections of the states", "program": "our DFT code", "known_error": "In our tests on 61 crystals, our DFT code and VASP agreed within 0.05 eV on a centre and 1 point on a share nine times in ten, but another choice of orbitals often changes a share by 10 to 60% of itself, and typically moves a centre by 0.1 eV, or by 0.3 for an early metal's d and 0.7 for a metal's p."}, "notes": ["Our DFT code projects the states on free atoms' orbitals, made orthogonal by Löwdin's method, and our own script averages over energy, so counts and shares are approximate.", "A shell's centre is the mean energy of the middle 80% of its filled states, over all its element's atoms, and its marks are the means around their 10% and 90% points. Its count includes its share of the bonds, so a formally empty shell has one too.", "Energies are from the Fermi level, and states are counted down to −17 eV. A shell may have gaps between its marks, so its centre is a mean and needn't be a level. Weight in a distant band can pull a mark far out, and the centre too.", "Densities of states are of both spins, and are converged to about 5%, except beside narrow peaks and in dips. Those at the Fermi level are averaged over about 0.1 eV, so beside a steep edge they take in its tail.", "The rest of the states lies in shells that aren't named, such as most elements' outer s, or in no orbital, as between the atoms. Most metals' empty p shells aren't projected on, so their neighbours' counts and shares take in part of that weight.", "These states are calculated without spin–orbit coupling, which would split W 5d."], "caution": "The crystal's structure or ground state is in some doubt; see the notes after the results.", "structure": {"cell": {"a": 4.489, "b": 9.53, "c": 4.492}, "sites": [["Nb", "2a", 0, 0, 0], ["W", "2c", 0.5, 0, 0.5], ["Mo", "4i", 0, 0.3315, 0], ["Mo", "4j", 0, 0.1683, 0.5]], "relaxed_in": "r²SCAN", "starting_structure": "a guess, made by putting other elements into another crystal's structure, and relaxing or resizing it with learned potentials"}, "values": {"filled_shells": {"Nb 4d": {"electrons_per_atom": 4.2, "centre_eV": -2.65, "lower_mark_eV": -4.6, "upper_mark_eV": -0.9}, "W 5d": {"electrons_per_atom": 4.8, "centre_eV": -2.83, "lower_mark_eV": -4.5, "upper_mark_eV": -1.1}, "Mo 4d": {"electrons_per_atom": 5.2, "centre_eV": -2.74, "lower_mark_eV": -4.6, "upper_mark_eV": -1.1}}, "states_at_the_fermi_level_per_eV_per_atom": 0.46, "mean_states_per_eV_per_atom_in_ranges_from_the_fermi_level": {"−1.5 to 0 eV": 0.77, "−0.3 to 0 eV": 0.46, "0 to 0.3 eV": 0.47, "0 to 1.5 eV": 0.75}, "shares_at_the_fermi_level_percent": {"Mo 4d": 56, "Nb 4d": 15, "W 5d": 13, "the rest": 16}, "states_at_the_fermi_level_per_eV_per_atom_of_its_element": {"Nb 4d": 0.42, "W 5d": 0.37, "Mo 4d": 0.39}}, "ground_state": {"method": "r²SCAN", "program": "our DFT code", "energy_above_hull_meV_per_atom": 0, "magnetic_order": "none"}, "notes_on_the_results": {"notes": ["Within 1.5 eV of the Fermi level the density of states, per eV and atom and averaged over about 0.1 eV, is highest (1.69) at the lower end of that range. Within 1.5 eV of the Fermi level it is lowest (0.42) at −0.45 eV.", "The remaining notes are on the crystal's structure and ground state.", "Learned potentials relaxed some other structures of this formula and put them higher, and DFT didn't calculate them, so one may still be lower."]}, "run_times": {"this_property": ["Our DFT code, r²SCAN single point with density of states (6 atoms, 648 k-points, 3,840-point k-mesh for the density of states): 13 s on 16 vCPUs (AMD EPYC)."]}}